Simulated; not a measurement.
{"series": "Thermal ALD on Ru(10-11) with HCOOH", "what_changes": "the metal's precursor", "about": "These values are gathered from the members' own records, and the series may have further members that aren't given here. A pair of members is compared in the methods that have both. The methods disagree on it if two put it in opposite orders, each by more than any stated margin, and it's otherwise too close to tell if one is within that margin. Signs are counted likewise. A percentage is null where the mean size is within the margin. Agreement between methods doesn't show that they're right.", "quantities": [{"quantity": "the lowest temperature at which the film grows, limited or not, in K", "methods_and_checks": ["Our own mean-field simulations of thermal ALD on one face of the film, every 25 °C from 50 to 650 °C, with rate constants from plane-wave DFT: rev-vdW-DF2's structures and vibrations, and each functional's single points. Doses are 10 Pa of the precursor for 2 s and 100 Pa of each co-reactant for 10 s. optB88-vdW is close kin to rev-vdW-DF2, and RPBE has no dispersion, which can give a molecule a false barrier to landing. The model has only the film's own surface and buries free carbon only where a quantity says so, so it can miss the decomposition that ends a real window. It assumes that by-products never return, so that an uphill cycle can run, that a dose of Si or B limits itself, and that just one layer of a compound film can react in a cycle, and mixes freely. It also assumes that H and a co-reactant's own species don't crowd the precursor's, though in DFT's layers they do. Many windows rest on that, so a note gives rev-vdW-DF2's value with shared crowding where it differs. Each cycle has its own list of steps, whose choice can change a carbon-bearing precursor's growth hundreds of times, and decide whether there is any. A full layer can jam, since a step's products need their whole size in it, which can give a false lack of growth. Growth can be very sensitive to those sizes: making one residue 7% smaller cut one cycle's a hundredfold, and giving fragments that differ only in H their own sizes, in place of one, moved some onsets by over 200 K, in several functionals alike. Growth counts as the film's where it's near its composition, the precursor doesn't go on depositing with its residues, and no one foreign solid stays favoured, with over one atom a nm² of its foreign elements on the face, through all the doses (in unlimited growth, the precursor's) of the last cycle, or of most of the last ones where they swing. One usually is after some dose, so a real film may be impure. Growth doesn't count as self-limited where a longer dose of the precursor, or of a co-reactant with Al or Zn, was found to raise the deposit steeply, to several layers. All four functionals put every checked deposition from a halide, a carbonyl or RuO4 too far uphill, by about half of its enthalpy's mean size, so a lack of growth, or etching, may be false even where they agree. This model missed our pass mark against published processes (70% of each outcome right, and temperatures within 50 K, better than guessing their median and 75% in order). So did an earlier version, whose cases guided its changes. It ran at its own doses, on flat faces, and is fitted to no case, but wasn't built blind to any. Growth counted, self-limited or not, at any temperature that the paper tried, unless one foreign solid stayed favoured. The figures are rev-vdW-DF2's. Its new cases are too few for a pass. Of 6 processes that grew the metal, it grew it in 3, but all of those are just old cases with one more dose. In 6 that grew an oxide or a nitride, it grew no metal, but nothing else either. For 7 precursors, its temperatures of decomposition were a mean 219 K from the published ones (42% of the absolute temperature; +162 K with its sign), or 120 K (23%; +40 K) if their carbon can become graphite, against 85 K for guessing their median. Many of the published ones are only upper bounds, and one is disputed. On the old cases, which are no test of the changes, it grew the metal in 19 of the 24 that did (RPBE in 4, and rev-vdW-DF2 in 2 if every adsorbate crowds every other), and wrongly in 3 of the 11 that didn't. It was off by 78 K (16%; +58 K) in 18 lowest reported temperatures of growth, against 47 K for guessing, and by 267 K (50%; +255 K) in 8 of decomposition, or 126 K (24%; +37 K) with graphite, against 86 K. Temperatures outside 50 to 650 °C count as those ends, and without graphite 9 of the 15 precursors didn't decompose below 650 °C. Most of the processes that grew the metal burn the ligands of Ru, Rh or Ir, and none confirms the model's growth from a chloride, or of a silicide or an aluminide. The model also missed our pass mark on published processes for Co, Cu, Ni, Pt, W and four nitrides, with no silicide or aluminide among them. They were listed beforehand, but the model was then changed after runs on closely related cycles, and a few weren't calculated. In rev-vdW-DF2 it grew the metal in 13 of 15 that did (7 if every adsorbate crowds every other, and 4 in RPBE), though two of those were only a Cu precursor's own decomposition. The count stayed at 13 until more of nitrogen's steps were added, which made it 14, but that came after these results had been seen, so the gain is no test. It grew the metal in just 2 of 12 more that had been set aside as poorer tests. It grew a conducting nitride in 2 of 10 that did, and only from 450 °C. Of 28 that gave an oxide, another nitride or nothing, it wrongly grew the conductor in 11 (4 with that crowding), and nothing in 14. With O₂ or O₃ as the only co-reactant, all 12 processes of Co, Cu, Ni and W really gave oxides, but it gave the metal in 7. It was off by a mean 122 K (23% of the absolute temperature; +89 K with its sign) in 11 lowest reported temperatures of growth, most of all on the nitrides, against 79 K for guessing their median. In 11 temperatures of decomposition, many only bounds and none on Cu or Ni, it was off by 264 K (51%; +264 K), or 135 K (26%; +84 K) with graphite, against 66 K. Those figures count as 650 °C the 2 that didn't grow below that, and the 7 that didn't decompose (1 with graphite)."], "members": [{"member": "Ru(C2H5)Cp(CO)2", "note": "With shared crowding, none. How much of it would form wasn't calculated. At 375 °C rev-vdW-DF2 favours solid C after Ru(C2H5)Cp(CO)2, by 0.71 eV an atom. The model keeps such atoms on top, for another dose to remove, so a real film may be less pure, or that solid. The precursor's carbon has no sink in the model's main runs, so any that stays shuts the face, and limits the growth by assumption. A lack of deposition by the precursor alone, or a window's upper end, is therefore no sign that it's stable. In the other limit, if its carbon can also become graphite with no barrier, which may be too easy, the precursor alone first goes on depositing at 325 °C in rev-vdW-DF2. Only bare C atoms and chains become graphite, so any other fragments can jam the face, and delay that by over 100 K.", "rev-vdW-DF2": 623.0, "r²SCAN+rVV10": 698.0}, {"member": "Ru(C6H6)(chd)", "note": "None up to 923 K in RPBE. With shared crowding, 673 K. How much of it would form wasn't calculated. At 375 °C rev-vdW-DF2 favours solid C after Ru(C6H6)(chd), by 0.52 eV an atom. The model keeps such atoms on top, for another dose to remove, so a real film may be less pure, or that solid. The precursor's carbon has no sink in the model's main runs, so any that stays shuts the face, and limits the growth by assumption. A lack of deposition by the precursor alone, or a window's upper end, is therefore no sign that it's stable. In the other limit, if its carbon can also become graphite with no barrier, which may be too easy, the precursor alone first goes on depositing at 325 °C in rev-vdW-DF2. Only bare C atoms and chains become graphite, so any other fragments can jam the face, and delay that by over 100 K. ", "r²SCAN+rVV10": 673.0, "optB88-vdW": 623.0}, {"member": "Ru(CH2CHCHCH2)(PhEt)", "note": "With shared crowding, 798 K. At 375 °C rev-vdW-DF2 favours solid C after Ru(CH2CHCHCH2)(PhEt), by 0.70 eV an atom. The model keeps such atoms on top, for another dose to remove, so a real film may be less pure, or that solid. As the precursor lands, a ligand already lets go of much of its hold on the metal, so its binding includes that, and its first barriers aren't those of the whole molecule. Whether a search finds such a form is partly chance, and can make similar precursors' binding differ by over 2 eV. The precursor's carbon has no sink in the model's main runs, so any that stays shuts the face, and limits the growth by assumption. A lack of deposition by the precursor alone, or a window's upper end, is therefore no sign that it's stable. In the other limit, if its carbon can also become graphite with no barrier, which may be too easy, the precursor alone first goes on depositing at 400 °C in rev-vdW-DF2. Only bare C atoms and chains become graphite, so any other fragments can jam the face, and delay that by over 100 K. ", "r²SCAN+rVV10": 698.0}, {"member": "Ru(EtCp)(dmpd)", "note": "None up to 923 K in RPBE. With shared crowding, none. How much of it would form wasn't calculated. At 375 °C rev-vdW-DF2 favours solid C after Ru(EtCp)(dmpd), by 0.45 eV an atom. The model keeps such atoms on top, for another dose to remove, so a real film may be less pure, or that solid. The precursor's carbon has no sink in the model's main runs, so any that stays shuts the face, and limits the growth by assumption. A lack of deposition by the precursor alone, or a window's upper end, is therefore no sign that it's stable. In the other limit, if its carbon can also become graphite with no barrier, which may be too easy, the precursor alone first goes on depositing at 300 °C in rev-vdW-DF2. Only bare C atoms and chains become graphite, so any other fragments can jam the face, and delay that by over 100 K.", "r²SCAN+rVV10": 673.0}, {"member": "Ru(EtCp)2", "note": "None up to 923 K in RPBE. With shared crowding, none. How much of it would form wasn't calculated. At 375 °C rev-vdW-DF2 favours solid C after Ru(EtCp)2, by 0.48 eV an atom. The model keeps such atoms on top, for another dose to remove, so a real film may be less pure, or that solid. The precursor's carbon has no sink in the model's main runs, so any that stays shuts the face, and limits the growth by assumption. A lack of deposition by the precursor alone, or a window's upper end, is therefore no sign that it's stable. In the other limit, if its carbon can also become graphite with no barrier, which may be too easy, the precursor alone first goes on depositing at 325 °C in rev-vdW-DF2. Only bare C atoms and chains become graphite, so any other fragments can jam the face, and delay that by over 100 K. At 300 to 325 °C in rev-vdW-DF2; 300 to 325 °C in optB88-vdW the cycles don't settle, but swing, and their mean is given. Such swings need the model's uniform layer, and may not be real.", "r²SCAN+rVV10": 698.0, "optB88-vdW": 623.0}, {"member": "Ru(Me-amd)2(CO)2", "note": "With shared crowding, none. The cycles already deposit from 498 K in rev-vdW-DF2 (solid C), 523 K in r²SCAN+rVV10 (solid C) and 498 K in optB88-vdW (solid C), and only the favouring of that solid keeps this from counting. How much of it would form wasn't calculated. At 375 °C rev-vdW-DF2 favours solid C after Ru(Me-amd)2(CO)2, by 0.79 eV an atom. The model keeps such atoms on top, for another dose to remove, so a real film may be less pure, or that solid. As the precursor lands, a ligand already lets go of much of its hold on the metal, so its binding includes that, and its first barriers aren't those of the whole molecule. Whether a search finds such a form is partly chance, and can make similar precursors' binding differ by over 2 eV. The precursor's carbon has no sink in the model's main runs, so any that stays shuts the face, and limits the growth by assumption. A lack of deposition by the precursor alone, or a window's upper end, is therefore no sign that it's stable. In the other limit, if its carbon can also become graphite with no barrier, which may be too easy, the precursor alone first goes on depositing at 125 °C in rev-vdW-DF2. Only bare C atoms and chains become graphite, so any other fragments can jam the face, and delay that by over 100 K.", "RPBE": 773.0}, {"member": "Ru(PhEt)(chd)", "note": "None up to 923 K in RPBE. With shared crowding, none. How much of it would form wasn't calculated. At 400 °C rev-vdW-DF2 favours solid C after Ru(PhEt)(chd), by 0.63 eV an atom. The model keeps such atoms on top, for another dose to remove, so a real film may be less pure, or that solid. The precursor's carbon has no sink in the model's main runs, so any that stays shuts the face, and limits the growth by assumption. A lack of deposition by the precursor alone, or a window's upper end, is therefore no sign that it's stable. In the other limit, if its carbon can also become graphite with no barrier, which may be too easy, the precursor alone first goes on depositing at 350 °C in rev-vdW-DF2. Only bare C atoms and chains become graphite, so any other fragments can jam the face, and delay that by over 100 K. Growth counts as self-limited at 400 to 475 °C in optB88-vdW, but may not be saturated, since at up to 100 K less the deposit rises steeply with a longer dose. ", "r²SCAN+rVV10": 698.0}, {"member": "Ru(acac)2(CO)2", "note": "None up to 923 K in RPBE. With shared crowding, none. How much of it would form wasn't calculated. At 375 °C rev-vdW-DF2 favours solid C after Ru(acac)2(CO)2, by 0.64 eV an atom. The model keeps such atoms on top, for another dose to remove, so a real film may be less pure, or that solid. As the precursor lands, a ligand already lets go of much of its hold on the metal, so its binding includes that, and its first barriers aren't those of the whole molecule. Whether a search finds such a form is partly chance, and can make similar precursors' binding differ by over 2 eV. The precursor's carbon has no sink in the model's main runs, so any that stays shuts the face, and limits the growth by assumption. A lack of deposition by the precursor alone, or a window's upper end, is therefore no sign that it's stable. Only bare C atoms and chains become graphite, so any other fragments can jam the face, and delay that by over 100 K."}, {"member": "Ru(acac)3", "note": "With shared crowding, none. How much of it would form wasn't calculated. At 375 °C rev-vdW-DF2 favours solid C after Ru(acac)3, by 0.58 eV an atom. The model keeps such atoms on top, for another dose to remove, so a real film may be less pure, or that solid. As the precursor lands, a ligand already lets go of much of its hold on the metal, so its binding includes that, and its first barriers aren't those of the whole molecule. Whether a search finds such a form is partly chance, and can make similar precursors' binding differ by over 2 eV. The precursor's carbon has no sink in the model's main runs, so any that stays shuts the face, and limits the growth by assumption. A lack of deposition by the precursor alone, or a window's upper end, is therefore no sign that it's stable. In the other limit, if its carbon can also become graphite with no barrier, which may be too easy, the precursor alone first goes on depositing at 175 °C in rev-vdW-DF2. Only bare C atoms and chains become graphite, so any other fragments can jam the face, and delay that by over 100 K.", "RPBE": 698.0}, {"member": "Ru(chd)(CO)3", "note": "Perhaps lower in RPBE. With shared crowding, 348 K. The cycles already deposit from 348 K in rev-vdW-DF2 (solid C) and 348 K in optB88-vdW (solid C), and only the favouring of that solid keeps this from counting. How much of it would form wasn't calculated. As the precursor lands, a ligand already lets go of much of its hold on the metal, so its binding includes that, and its first barriers aren't those of the whole molecule. Whether a search finds such a form is partly chance, and can make similar precursors' binding differ by over 2 eV. The precursor's carbon has no sink in the model's main runs, so any that stays shuts the face, and limits the growth by assumption. A lack of deposition by the precursor alone, or a window's upper end, is therefore no sign that it's stable. In the other limit, if its carbon can also become graphite with no barrier, which may be too easy, the precursor alone first goes on depositing at 75 °C in rev-vdW-DF2. Only bare C atoms and chains become graphite, so any other fragments can jam the face, and delay that by over 100 K. At 350 to 375 °C in RPBE the cycles don't settle, but swing, and their mean is given. Such swings need the model's uniform layer, and may not be real.", "rev-vdW-DF2": 373.0, "r²SCAN+rVV10": 373.0, "optB88-vdW": 448.0, "RPBE": 323.0}, {"member": "Ru(cymene)(chd)", "note": "None up to 923 K in RPBE. With shared crowding, none. How much of it would form wasn't calculated. At 375 °C rev-vdW-DF2 favours solid C after Ru(cymene)(chd), by 0.47 eV an atom. The model keeps such atoms on top, for another dose to remove, so a real film may be less pure, or that solid. The precursor's carbon has no sink in the model's main runs, so any that stays shuts the face, and limits the growth by assumption. A lack of deposition by the precursor alone, or a window's upper end, is therefore no sign that it's stable. In the other limit, if its carbon can also become graphite with no barrier, which may be too easy, the precursor alone first goes on depositing at 300 °C in rev-vdW-DF2. Only bare C atoms and chains become graphite, so any other fragments can jam the face, and delay that by over 100 K.", "r²SCAN+rVV10": 673.0}, {"member": "Ru(dmbd)(CO)3", "note": "How much of it would form wasn't calculated. At 375 °C rev-vdW-DF2 favours solid C after Ru(dmbd)(CO)3, by 0.77 eV an atom. The model keeps such atoms on top, for another dose to remove, so a real film may be less pure, or that solid. As the precursor lands, a ligand already lets go of much of its hold on the metal, so its binding includes that, and its first barriers aren't those of the whole molecule. Whether a search finds such a form is partly chance, and can make similar precursors' binding differ by over 2 eV. The precursor's carbon has no sink in the model's main runs, so any that stays shuts the face, and limits the growth by assumption. A lack of deposition by the precursor alone, or a window's upper end, is therefore no sign that it's stable. In the other limit, if its carbon can also become graphite with no barrier, which may be too easy, the precursor alone first goes on depositing at 275 °C in rev-vdW-DF2. Only bare C atoms and chains become graphite, so any other fragments can jam the face, and delay that by over 100 K.", "RPBE": 623.0}, {"member": "Ru(dmpd)2", "note": "None up to 923 K in RPBE. With shared crowding, none. How much of it would form wasn't calculated. At 375 °C rev-vdW-DF2 favours solid C after Ru(dmpd)2, by 0.66 eV an atom. The model keeps such atoms on top, for another dose to remove, so a real film may be less pure, or that solid. The precursor's carbon has no sink in the model's main runs, so any that stays shuts the face, and limits the growth by assumption. A lack of deposition by the precursor alone, or a window's upper end, is therefore no sign that it's stable. In the other limit, if its carbon can also become graphite with no barrier, which may be too easy, the precursor alone first goes on depositing at 125 °C in rev-vdW-DF2. Only bare C atoms and chains become graphite, so any other fragments can jam the face, and delay that by over 100 K."}, {"member": "Ru(tmm)(CO)3", "note": "How much of it would form wasn't calculated. At 375 °C rev-vdW-DF2 favours solid C after Ru(tmm)(CO)3, by 0.79 eV an atom. The model keeps such atoms on top, for another dose to remove, so a real film may be less pure, or that solid. The precursor's carbon has no sink in the model's main runs, so any that stays shuts the face, and limits the growth by assumption. A lack of deposition by the precursor alone, or a window's upper end, is therefore no sign that it's stable. In the other limit, if its carbon can also become graphite with no barrier, which may be too easy, the precursor alone first goes on depositing at 275 °C in rev-vdW-DF2. Only bare C atoms and chains become graphite, so any other fragments can jam the face, and delay that by over 100 K.", "RPBE": 673.0}, {"member": "RuCp2", "note": "None up to 923 K in RPBE. With shared crowding, 698 K. How much of it would form wasn't calculated. At 375 °C rev-vdW-DF2 favours solid C after RuCp2, by 0.74 eV an atom. The model keeps such atoms on top, for another dose to remove, so a real film may be less pure, or that solid. The precursor's carbon has no sink in the model's main runs, so any that stays shuts the face, and limits the growth by assumption. A lack of deposition by the precursor alone, or a window's upper end, is therefore no sign that it's stable. In the other limit, if its carbon can also become graphite with no barrier, which may be too easy, the precursor alone first goes on depositing at 325 °C in rev-vdW-DF2. Only bare C atoms and chains become graphite, so any other fragments can jam the face, and delay that by over 100 K.", "rev-vdW-DF2": 623.0, "r²SCAN+rVV10": 698.0}, {"member": "RuO4", "note": "None up to 923 K in RPBE. In RPBE it may lie at a temperature above 673 K whose equations couldn't be integrated. At 325 °C rev-vdW-DF2 favours solid RuO2 after RuO4, by 0.39 eV an atom. The model keeps such atoms on top, for another dose to remove, so a real film may be less pure, or that solid. RuO3 leaves as fast as its vapour pressure in the model allows at 425 to 650 °C in rev-vdW-DF2; 625 to 650 °C in r²SCAN+rVV10; 450 to 650 °C in optB88-vdW. That rate is an upper bound, and the pressure can be several powers of ten off, so any etching, onset or end of growth there is unsure. Up to 400 °C the film is etched as RuO3 in only some functionals (300 to 400 °C in RPBE), so that may be their error. At 300 °C that gas's vapour pressure is about 1e-9 Pa in rev-vdW-DF2, 1e-15 Pa in r²SCAN+rVV10, 1e-10 Pa in optB88-vdW and 1e3 Pa in RPBE. In rev-vdW-DF2 at 50 to 225 °C the cycles leave over 1.5 units of adsorbed oxide on each nm². It's crowded by its footprint, a rough rule on which the growth can depend strongly.", "rev-vdW-DF2": 523.0, "r²SCAN+rVV10": 698.0, "optB88-vdW": 523.0}]}, {"quantity": "the lowest temperature at which the precursor by itself goes on depositing its metal, or a carbide, nitride, oxide or phosphide of it, in K", "methods_and_checks": ["Our own mean-field simulations of thermal ALD on one face of the film, every 25 °C from 50 to 650 °C, with rate constants from plane-wave DFT: rev-vdW-DF2's structures and vibrations, and each functional's single points. Doses are 10 Pa of the precursor for 2 s and 100 Pa of each co-reactant for 10 s. optB88-vdW is close kin to rev-vdW-DF2, and RPBE has no dispersion, which can give a molecule a false barrier to landing. The model has only the film's own surface and buries free carbon only where a quantity says so, so it can miss the decomposition that ends a real window. It assumes that by-products never return, so that an uphill cycle can run, that a dose of Si or B limits itself, and that just one layer of a compound film can react in a cycle, and mixes freely. It also assumes that H and a co-reactant's own species don't crowd the precursor's, though in DFT's layers they do. Many windows rest on that, so a note gives rev-vdW-DF2's value with shared crowding where it differs. Each cycle has its own list of steps, whose choice can change a carbon-bearing precursor's growth hundreds of times, and decide whether there is any. A full layer can jam, since a step's products need their whole size in it, which can give a false lack of growth. Growth can be very sensitive to those sizes: making one residue 7% smaller cut one cycle's a hundredfold, and giving fragments that differ only in H their own sizes, in place of one, moved some onsets by over 200 K, in several functionals alike. Growth counts as the film's where it's near its composition, the precursor doesn't go on depositing with its residues, and no one foreign solid stays favoured, with over one atom a nm² of its foreign elements on the face, through all the doses (in unlimited growth, the precursor's) of the last cycle, or of most of the last ones where they swing. One usually is after some dose, so a real film may be impure. Growth doesn't count as self-limited where a longer dose of the precursor, or of a co-reactant with Al or Zn, was found to raise the deposit steeply, to several layers. All four functionals put every checked deposition from a halide, a carbonyl or RuO4 too far uphill, by about half of its enthalpy's mean size, so a lack of growth, or etching, may be false even where they agree. This model missed our pass mark against published processes (70% of each outcome right, and temperatures within 50 K, better than guessing their median and 75% in order). So did an earlier version, whose cases guided its changes. It ran at its own doses, on flat faces, and is fitted to no case, but wasn't built blind to any. Growth counted, self-limited or not, at any temperature that the paper tried, unless one foreign solid stayed favoured. The figures are rev-vdW-DF2's. Its new cases are too few for a pass. Of 6 processes that grew the metal, it grew it in 3, but all of those are just old cases with one more dose. In 6 that grew an oxide or a nitride, it grew no metal, but nothing else either. For 7 precursors, its temperatures of decomposition were a mean 219 K from the published ones (42% of the absolute temperature; +162 K with its sign), or 120 K (23%; +40 K) if their carbon can become graphite, against 85 K for guessing their median. Many of the published ones are only upper bounds, and one is disputed. On the old cases, which are no test of the changes, it grew the metal in 19 of the 24 that did (RPBE in 4, and rev-vdW-DF2 in 2 if every adsorbate crowds every other), and wrongly in 3 of the 11 that didn't. It was off by 78 K (16%; +58 K) in 18 lowest reported temperatures of growth, against 47 K for guessing, and by 267 K (50%; +255 K) in 8 of decomposition, or 126 K (24%; +37 K) with graphite, against 86 K. Temperatures outside 50 to 650 °C count as those ends, and without graphite 9 of the 15 precursors didn't decompose below 650 °C. Most of the processes that grew the metal burn the ligands of Ru, Rh or Ir, and none confirms the model's growth from a chloride, or of a silicide or an aluminide. The model also missed our pass mark on published processes for Co, Cu, Ni, Pt, W and four nitrides, with no silicide or aluminide among them. They were listed beforehand, but the model was then changed after runs on closely related cycles, and a few weren't calculated. In rev-vdW-DF2 it grew the metal in 13 of 15 that did (7 if every adsorbate crowds every other, and 4 in RPBE), though two of those were only a Cu precursor's own decomposition. The count stayed at 13 until more of nitrogen's steps were added, which made it 14, but that came after these results had been seen, so the gain is no test. It grew the metal in just 2 of 12 more that had been set aside as poorer tests. It grew a conducting nitride in 2 of 10 that did, and only from 450 °C. Of 28 that gave an oxide, another nitride or nothing, it wrongly grew the conductor in 11 (4 with that crowding), and nothing in 14. With O₂ or O₃ as the only co-reactant, all 12 processes of Co, Cu, Ni and W really gave oxides, but it gave the metal in 7. It was off by a mean 122 K (23% of the absolute temperature; +89 K with its sign) in 11 lowest reported temperatures of growth, most of all on the nitrides, against 79 K for guessing their median. In 11 temperatures of decomposition, many only bounds and none on Cu or Ni, it was off by 264 K (51%; +264 K), or 135 K (26%; +84 K) with graphite, against 66 K. Those figures count as 650 °C the 2 that didn't grow below that, and the 7 that didn't decompose (1 with graphite)."], "members": [{"member": "Ru(C2H5)Cp(CO)2", "note": "No temperature can be given in rev-vdW-DF2, r²SCAN+rVV10, optB88-vdW and RPBE. The precursor's carbon has no sink in the model's main runs, so any that stays shuts the face, and limits the growth by assumption. A lack of deposition by the precursor alone, or a window's upper end, is therefore no sign that it's stable. In the other limit, if its carbon can also become graphite with no barrier, which may be too easy, the precursor alone first goes on depositing at 325 °C in rev-vdW-DF2. Only bare C atoms and chains become graphite, so any other fragments can jam the face, and delay that by over 100 K."}, {"member": "Ru(C6H6)(chd)", "note": "No temperature can be given in rev-vdW-DF2, optB88-vdW and RPBE. The precursor's carbon has no sink in the model's main runs, so any that stays shuts the face, and limits the growth by assumption. A lack of deposition by the precursor alone, or a window's upper end, is therefore no sign that it's stable. In the other limit, if its carbon can also become graphite with no barrier, which may be too easy, the precursor alone first goes on depositing at 325 °C in rev-vdW-DF2. Only bare C atoms and chains become graphite, so any other fragments can jam the face, and delay that by over 100 K.", "r²SCAN+rVV10": 348.0}, {"member": "Ru(CH2CHCHCH2)(PhEt)", "note": "No temperature can be given in rev-vdW-DF2, r²SCAN+rVV10, optB88-vdW and RPBE. As the precursor lands, a ligand already lets go of much of its hold on the metal, so its binding includes that, and its first barriers aren't those of the whole molecule. Whether a search finds such a form is partly chance, and can make similar precursors' binding differ by over 2 eV. The precursor's carbon has no sink in the model's main runs, so any that stays shuts the face, and limits the growth by assumption. A lack of deposition by the precursor alone, or a window's upper end, is therefore no sign that it's stable. In the other limit, if its carbon can also become graphite with no barrier, which may be too easy, the precursor alone first goes on depositing at 400 °C in rev-vdW-DF2. Only bare C atoms and chains become graphite, so any other fragments can jam the face, and delay that by over 100 K."}, {"member": "Ru(EtCp)(dmpd)", "note": "No temperature can be given in rev-vdW-DF2, r²SCAN+rVV10, optB88-vdW and RPBE. The precursor's carbon has no sink in the model's main runs, so any that stays shuts the face, and limits the growth by assumption. A lack of deposition by the precursor alone, or a window's upper end, is therefore no sign that it's stable. In the other limit, if its carbon can also become graphite with no barrier, which may be too easy, the precursor alone first goes on depositing at 300 °C in rev-vdW-DF2. Only bare C atoms and chains become graphite, so any other fragments can jam the face, and delay that by over 100 K."}, {"member": "Ru(EtCp)2", "note": "No temperature can be given in rev-vdW-DF2, r²SCAN+rVV10, optB88-vdW and RPBE. The precursor's carbon has no sink in the model's main runs, so any that stays shuts the face, and limits the growth by assumption. A lack of deposition by the precursor alone, or a window's upper end, is therefore no sign that it's stable. In the other limit, if its carbon can also become graphite with no barrier, which may be too easy, the precursor alone first goes on depositing at 325 °C in rev-vdW-DF2. Only bare C atoms and chains become graphite, so any other fragments can jam the face, and delay that by over 100 K."}, {"member": "Ru(Me-amd)2(CO)2", "note": "No temperature can be given in rev-vdW-DF2, r²SCAN+rVV10, optB88-vdW and RPBE. As the precursor lands, a ligand already lets go of much of its hold on the metal, so its binding includes that, and its first barriers aren't those of the whole molecule. Whether a search finds such a form is partly chance, and can make similar precursors' binding differ by over 2 eV. The precursor's carbon has no sink in the model's main runs, so any that stays shuts the face, and limits the growth by assumption. A lack of deposition by the precursor alone, or a window's upper end, is therefore no sign that it's stable. In the other limit, if its carbon can also become graphite with no barrier, which may be too easy, the precursor alone first goes on depositing at 125 °C in rev-vdW-DF2. Only bare C atoms and chains become graphite, so any other fragments can jam the face, and delay that by over 100 K."}, {"member": "Ru(PhEt)(chd)", "note": "No temperature can be given in rev-vdW-DF2, r²SCAN+rVV10, optB88-vdW and RPBE. The precursor's carbon has no sink in the model's main runs, so any that stays shuts the face, and limits the growth by assumption. A lack of deposition by the precursor alone, or a window's upper end, is therefore no sign that it's stable. In the other limit, if its carbon can also become graphite with no barrier, which may be too easy, the precursor alone first goes on depositing at 350 °C in rev-vdW-DF2. Only bare C atoms and chains become graphite, so any other fragments can jam the face, and delay that by over 100 K."}, {"member": "Ru(acac)2(CO)2", "note": "No temperature can be given in rev-vdW-DF2, r²SCAN+rVV10, optB88-vdW and RPBE. As the precursor lands, a ligand already lets go of much of its hold on the metal, so its binding includes that, and its first barriers aren't those of the whole molecule. Whether a search finds such a form is partly chance, and can make similar precursors' binding differ by over 2 eV. The precursor's carbon has no sink in the model's main runs, so any that stays shuts the face, and limits the growth by assumption. A lack of deposition by the precursor alone, or a window's upper end, is therefore no sign that it's stable. Only bare C atoms and chains become graphite, so any other fragments can jam the face, and delay that by over 100 K."}, {"member": "Ru(acac)3", "note": "No temperature can be given in rev-vdW-DF2, r²SCAN+rVV10, optB88-vdW and RPBE. As the precursor lands, a ligand already lets go of much of its hold on the metal, so its binding includes that, and its first barriers aren't those of the whole molecule. Whether a search finds such a form is partly chance, and can make similar precursors' binding differ by over 2 eV. The precursor's carbon has no sink in the model's main runs, so any that stays shuts the face, and limits the growth by assumption. A lack of deposition by the precursor alone, or a window's upper end, is therefore no sign that it's stable. In the other limit, if its carbon can also become graphite with no barrier, which may be too easy, the precursor alone first goes on depositing at 175 °C in rev-vdW-DF2. Only bare C atoms and chains become graphite, so any other fragments can jam the face, and delay that by over 100 K."}, {"member": "Ru(chd)(CO)3", "note": "Perhaps lower in RPBE. As the precursor lands, a ligand already lets go of much of its hold on the metal, so its binding includes that, and its first barriers aren't those of the whole molecule. Whether a search finds such a form is partly chance, and can make similar precursors' binding differ by over 2 eV. The precursor's carbon has no sink in the model's main runs, so any that stays shuts the face, and limits the growth by assumption. A lack of deposition by the precursor alone, or a window's upper end, is therefore no sign that it's stable. In the other limit, if its carbon can also become graphite with no barrier, which may be too easy, the precursor alone first goes on depositing at 75 °C in rev-vdW-DF2. Only bare C atoms and chains become graphite, so any other fragments can jam the face, and delay that by over 100 K.", "rev-vdW-DF2": 348.0, "r²SCAN+rVV10": 373.0, "optB88-vdW": 348.0, "RPBE": 323.0}, {"member": "Ru(cymene)(chd)", "note": "No temperature can be given in rev-vdW-DF2, r²SCAN+rVV10, optB88-vdW and RPBE. The precursor's carbon has no sink in the model's main runs, so any that stays shuts the face, and limits the growth by assumption. A lack of deposition by the precursor alone, or a window's upper end, is therefore no sign that it's stable. In the other limit, if its carbon can also become graphite with no barrier, which may be too easy, the precursor alone first goes on depositing at 300 °C in rev-vdW-DF2. Only bare C atoms and chains become graphite, so any other fragments can jam the face, and delay that by over 100 K."}, {"member": "Ru(dmbd)(CO)3", "note": "No temperature can be given in rev-vdW-DF2, r²SCAN+rVV10, optB88-vdW and RPBE. As the precursor lands, a ligand already lets go of much of its hold on the metal, so its binding includes that, and its first barriers aren't those of the whole molecule. Whether a search finds such a form is partly chance, and can make similar precursors' binding differ by over 2 eV. The precursor's carbon has no sink in the model's main runs, so any that stays shuts the face, and limits the growth by assumption. A lack of deposition by the precursor alone, or a window's upper end, is therefore no sign that it's stable. In the other limit, if its carbon can also become graphite with no barrier, which may be too easy, the precursor alone first goes on depositing at 275 °C in rev-vdW-DF2. Only bare C atoms and chains become graphite, so any other fragments can jam the face, and delay that by over 100 K."}, {"member": "Ru(dmpd)2", "note": "No temperature can be given in rev-vdW-DF2, r²SCAN+rVV10, optB88-vdW and RPBE. The precursor's carbon has no sink in the model's main runs, so any that stays shuts the face, and limits the growth by assumption. A lack of deposition by the precursor alone, or a window's upper end, is therefore no sign that it's stable. In the other limit, if its carbon can also become graphite with no barrier, which may be too easy, the precursor alone first goes on depositing at 125 °C in rev-vdW-DF2. Only bare C atoms and chains become graphite, so any other fragments can jam the face, and delay that by over 100 K."}, {"member": "Ru(tmm)(CO)3", "note": "No temperature can be given in rev-vdW-DF2, r²SCAN+rVV10, optB88-vdW and RPBE. The precursor's carbon has no sink in the model's main runs, so any that stays shuts the face, and limits the growth by assumption. A lack of deposition by the precursor alone, or a window's upper end, is therefore no sign that it's stable. In the other limit, if its carbon can also become graphite with no barrier, which may be too easy, the precursor alone first goes on depositing at 275 °C in rev-vdW-DF2. Only bare C atoms and chains become graphite, so any other fragments can jam the face, and delay that by over 100 K."}, {"member": "RuCp2", "note": "No temperature can be given in rev-vdW-DF2, r²SCAN+rVV10, optB88-vdW and RPBE. The precursor's carbon has no sink in the model's main runs, so any that stays shuts the face, and limits the growth by assumption. A lack of deposition by the precursor alone, or a window's upper end, is therefore no sign that it's stable. In the other limit, if its carbon can also become graphite with no barrier, which may be too easy, the precursor alone first goes on depositing at 325 °C in rev-vdW-DF2. Only bare C atoms and chains become graphite, so any other fragments can jam the face, and delay that by over 100 K."}, {"member": "RuO4", "note": "None up to 923 K in RPBE. In RPBE it may lie at a temperature above 673 K whose equations couldn't be integrated. RuO3 leaves as fast as its vapour pressure in the model allows at 425 to 650 °C in rev-vdW-DF2; 625 to 650 °C in r²SCAN+rVV10; 450 to 650 °C in optB88-vdW. That rate is an upper bound, and the pressure can be several powers of ten off, so any etching, onset or end of growth there is unsure. In rev-vdW-DF2 at 50 to 225 °C the cycles leave over 1.5 units of adsorbed oxide on each nm². It's crowded by its footprint, a rough rule on which the growth can depend strongly.", "rev-vdW-DF2": 673.0, "r²SCAN+rVV10": 698.0, "optB88-vdW": 673.0}], "agreement": {"all methods but RPBE": {"on_each_member's_sign": {"agree": 2, "disagree": 0}, "on_each_pair's_order": {"agree": 1, "disagree": 0}}, "all methods": {"on_each_member's_sign": {"agree": 2, "disagree": 0}, "on_each_pair's_order": {"agree": 1, "disagree": 0}}, "rev-vdW-DF2 against r²SCAN+rVV10": {"on_each_member's_sign": {"agree": 2, "disagree": 0}, "on_each_pair's_order": {"agree": 1, "disagree": 0}, "mean_absolute_difference_as_percent_of_the_mean_size": 4.7, "mean_absolute_difference_in_changes_between_members_as_percent_of_their_mean_size": 0.0}, "optB88-vdW against r²SCAN+rVV10": {"on_each_member's_sign": {"agree": 2, "disagree": 0}, "on_each_pair's_order": {"agree": 1, "disagree": 0}, "mean_absolute_difference_as_percent_of_the_mean_size": 4.7, "mean_absolute_difference_in_changes_between_members_as_percent_of_their_mean_size": 0.0}}}, {"quantity": "the lowest temperature at which one dose of the precursor by itself leaves a C atom a nm² in broken ligands, in K", "methods_and_checks": ["Our own mean-field simulations of thermal ALD on one face of the film, every 25 °C from 50 to 650 °C, with rate constants from plane-wave DFT: rev-vdW-DF2's structures and vibrations, and each functional's single points. Doses are 10 Pa of the precursor for 2 s and 100 Pa of each co-reactant for 10 s. optB88-vdW is close kin to rev-vdW-DF2, and RPBE has no dispersion, which can give a molecule a false barrier to landing. The model has only the film's own surface and buries free carbon only where a quantity says so, so it can miss the decomposition that ends a real window. It assumes that by-products never return, so that an uphill cycle can run, that a dose of Si or B limits itself, and that just one layer of a compound film can react in a cycle, and mixes freely. It also assumes that H and a co-reactant's own species don't crowd the precursor's, though in DFT's layers they do. Many windows rest on that, so a note gives rev-vdW-DF2's value with shared crowding where it differs. Each cycle has its own list of steps, whose choice can change a carbon-bearing precursor's growth hundreds of times, and decide whether there is any. A full layer can jam, since a step's products need their whole size in it, which can give a false lack of growth. Growth can be very sensitive to those sizes: making one residue 7% smaller cut one cycle's a hundredfold, and giving fragments that differ only in H their own sizes, in place of one, moved some onsets by over 200 K, in several functionals alike. Growth counts as the film's where it's near its composition, the precursor doesn't go on depositing with its residues, and no one foreign solid stays favoured, with over one atom a nm² of its foreign elements on the face, through all the doses (in unlimited growth, the precursor's) of the last cycle, or of most of the last ones where they swing. One usually is after some dose, so a real film may be impure. Growth doesn't count as self-limited where a longer dose of the precursor, or of a co-reactant with Al or Zn, was found to raise the deposit steeply, to several layers. All four functionals put every checked deposition from a halide, a carbonyl or RuO4 too far uphill, by about half of its enthalpy's mean size, so a lack of growth, or etching, may be false even where they agree. This model missed our pass mark against published processes (70% of each outcome right, and temperatures within 50 K, better than guessing their median and 75% in order). So did an earlier version, whose cases guided its changes. It ran at its own doses, on flat faces, and is fitted to no case, but wasn't built blind to any. Growth counted, self-limited or not, at any temperature that the paper tried, unless one foreign solid stayed favoured. The figures are rev-vdW-DF2's. Its new cases are too few for a pass. Of 6 processes that grew the metal, it grew it in 3, but all of those are just old cases with one more dose. In 6 that grew an oxide or a nitride, it grew no metal, but nothing else either. For 7 precursors, its temperatures of decomposition were a mean 219 K from the published ones (42% of the absolute temperature; +162 K with its sign), or 120 K (23%; +40 K) if their carbon can become graphite, against 85 K for guessing their median. Many of the published ones are only upper bounds, and one is disputed. On the old cases, which are no test of the changes, it grew the metal in 19 of the 24 that did (RPBE in 4, and rev-vdW-DF2 in 2 if every adsorbate crowds every other), and wrongly in 3 of the 11 that didn't. It was off by 78 K (16%; +58 K) in 18 lowest reported temperatures of growth, against 47 K for guessing, and by 267 K (50%; +255 K) in 8 of decomposition, or 126 K (24%; +37 K) with graphite, against 86 K. Temperatures outside 50 to 650 °C count as those ends, and without graphite 9 of the 15 precursors didn't decompose below 650 °C. Most of the processes that grew the metal burn the ligands of Ru, Rh or Ir, and none confirms the model's growth from a chloride, or of a silicide or an aluminide. The model also missed our pass mark on published processes for Co, Cu, Ni, Pt, W and four nitrides, with no silicide or aluminide among them. They were listed beforehand, but the model was then changed after runs on closely related cycles, and a few weren't calculated. In rev-vdW-DF2 it grew the metal in 13 of 15 that did (7 if every adsorbate crowds every other, and 4 in RPBE), though two of those were only a Cu precursor's own decomposition. The count stayed at 13 until more of nitrogen's steps were added, which made it 14, but that came after these results had been seen, so the gain is no test. It grew the metal in just 2 of 12 more that had been set aside as poorer tests. It grew a conducting nitride in 2 of 10 that did, and only from 450 °C. Of 28 that gave an oxide, another nitride or nothing, it wrongly grew the conductor in 11 (4 with that crowding), and nothing in 14. With O₂ or O₃ as the only co-reactant, all 12 processes of Co, Cu, Ni and W really gave oxides, but it gave the metal in 7. It was off by a mean 122 K (23% of the absolute temperature; +89 K with its sign) in 11 lowest reported temperatures of growth, most of all on the nitrides, against 79 K for guessing their median. In 11 temperatures of decomposition, many only bounds and none on Cu or Ni, it was off by 264 K (51%; +264 K), or 135 K (26%; +84 K) with graphite, against 66 K. Those figures count as 650 °C the 2 that didn't grow below that, and the 7 that didn't decompose (1 with graphite)."], "members": [{"member": "Ru(C2H5)Cp(CO)2", "note": "Perhaps lower in rev-vdW-DF2, r²SCAN+rVV10, optB88-vdW and RPBE. The precursor's carbon has no sink in the model's main runs, so any that stays shuts the face, and limits the growth by assumption. A lack of deposition by the precursor alone, or a window's upper end, is therefore no sign that it's stable. In the other limit, if its carbon can also become graphite with no barrier, which may be too easy, the precursor alone first goes on depositing at 325 °C in rev-vdW-DF2. Only bare C atoms and chains become graphite, so any other fragments can jam the face, and delay that by over 100 K.", "rev-vdW-DF2": 323.0, "r²SCAN+rVV10": 323.0, "optB88-vdW": 323.0, "RPBE": 323.0}, {"member": "Ru(C6H6)(chd)", "note": "None up to 923 K in RPBE. Perhaps lower in rev-vdW-DF2, r²SCAN+rVV10 and optB88-vdW. The precursor's carbon has no sink in the model's main runs, so any that stays shuts the face, and limits the growth by assumption. A lack of deposition by the precursor alone, or a window's upper end, is therefore no sign that it's stable. In the other limit, if its carbon can also become graphite with no barrier, which may be too easy, the precursor alone first goes on depositing at 325 °C in rev-vdW-DF2. Only bare C atoms and chains become graphite, so any other fragments can jam the face, and delay that by over 100 K.", "rev-vdW-DF2": 323.0, "r²SCAN+rVV10": 323.0, "optB88-vdW": 323.0}, {"member": "Ru(CH2CHCHCH2)(PhEt)", "note": "Perhaps lower in rev-vdW-DF2, r²SCAN+rVV10, optB88-vdW and RPBE. As the precursor lands, a ligand already lets go of much of its hold on the metal, so its binding includes that, and its first barriers aren't those of the whole molecule. Whether a search finds such a form is partly chance, and can make similar precursors' binding differ by over 2 eV. The precursor's carbon has no sink in the model's main runs, so any that stays shuts the face, and limits the growth by assumption. A lack of deposition by the precursor alone, or a window's upper end, is therefore no sign that it's stable. In the other limit, if its carbon can also become graphite with no barrier, which may be too easy, the precursor alone first goes on depositing at 400 °C in rev-vdW-DF2. Only bare C atoms and chains become graphite, so any other fragments can jam the face, and delay that by over 100 K.", "rev-vdW-DF2": 323.0, "r²SCAN+rVV10": 323.0, "optB88-vdW": 323.0, "RPBE": 323.0}, {"member": "Ru(EtCp)(dmpd)", "note": "None up to 923 K in RPBE. Perhaps lower in rev-vdW-DF2, r²SCAN+rVV10 and optB88-vdW. The precursor's carbon has no sink in the model's main runs, so any that stays shuts the face, and limits the growth by assumption. A lack of deposition by the precursor alone, or a window's upper end, is therefore no sign that it's stable. In the other limit, if its carbon can also become graphite with no barrier, which may be too easy, the precursor alone first goes on depositing at 300 °C in rev-vdW-DF2. Only bare C atoms and chains become graphite, so any other fragments can jam the face, and delay that by over 100 K.", "rev-vdW-DF2": 323.0, "r²SCAN+rVV10": 323.0, "optB88-vdW": 323.0}, {"member": "Ru(EtCp)2", "note": "None up to 923 K in RPBE. Perhaps lower in rev-vdW-DF2, r²SCAN+rVV10 and optB88-vdW. The precursor's carbon has no sink in the model's main runs, so any that stays shuts the face, and limits the growth by assumption. A lack of deposition by the precursor alone, or a window's upper end, is therefore no sign that it's stable. In the other limit, if its carbon can also become graphite with no barrier, which may be too easy, the precursor alone first goes on depositing at 325 °C in rev-vdW-DF2. Only bare C atoms and chains become graphite, so any other fragments can jam the face, and delay that by over 100 K.", "rev-vdW-DF2": 323.0, "r²SCAN+rVV10": 323.0, "optB88-vdW": 323.0}, {"member": "Ru(Me-amd)2(CO)2", "note": "Perhaps lower in rev-vdW-DF2, r²SCAN+rVV10, optB88-vdW and RPBE. As the precursor lands, a ligand already lets go of much of its hold on the metal, so its binding includes that, and its first barriers aren't those of the whole molecule. Whether a search finds such a form is partly chance, and can make similar precursors' binding differ by over 2 eV. The precursor's carbon has no sink in the model's main runs, so any that stays shuts the face, and limits the growth by assumption. A lack of deposition by the precursor alone, or a window's upper end, is therefore no sign that it's stable. In the other limit, if its carbon can also become graphite with no barrier, which may be too easy, the precursor alone first goes on depositing at 125 °C in rev-vdW-DF2. Only bare C atoms and chains become graphite, so any other fragments can jam the face, and delay that by over 100 K.", "rev-vdW-DF2": 323.0, "r²SCAN+rVV10": 323.0, "optB88-vdW": 323.0, "RPBE": 323.0}, {"member": "Ru(PhEt)(chd)", "note": "None up to 923 K in RPBE. Perhaps lower in rev-vdW-DF2, r²SCAN+rVV10 and optB88-vdW. The precursor's carbon has no sink in the model's main runs, so any that stays shuts the face, and limits the growth by assumption. A lack of deposition by the precursor alone, or a window's upper end, is therefore no sign that it's stable. In the other limit, if its carbon can also become graphite with no barrier, which may be too easy, the precursor alone first goes on depositing at 350 °C in rev-vdW-DF2. Only bare C atoms and chains become graphite, so any other fragments can jam the face, and delay that by over 100 K.", "rev-vdW-DF2": 323.0, "r²SCAN+rVV10": 323.0, "optB88-vdW": 323.0}, {"member": "Ru(acac)2(CO)2", "note": "Perhaps lower in rev-vdW-DF2, r²SCAN+rVV10, optB88-vdW and RPBE. As the precursor lands, a ligand already lets go of much of its hold on the metal, so its binding includes that, and its first barriers aren't those of the whole molecule. Whether a search finds such a form is partly chance, and can make similar precursors' binding differ by over 2 eV. The precursor's carbon has no sink in the model's main runs, so any that stays shuts the face, and limits the growth by assumption. A lack of deposition by the precursor alone, or a window's upper end, is therefore no sign that it's stable. Only bare C atoms and chains become graphite, so any other fragments can jam the face, and delay that by over 100 K.", "rev-vdW-DF2": 323.0, "r²SCAN+rVV10": 323.0, "optB88-vdW": 323.0, "RPBE": 323.0}, {"member": "Ru(acac)3", "note": "Perhaps lower in rev-vdW-DF2, r²SCAN+rVV10, optB88-vdW and RPBE. As the precursor lands, a ligand already lets go of much of its hold on the metal, so its binding includes that, and its first barriers aren't those of the whole molecule. Whether a search finds such a form is partly chance, and can make similar precursors' binding differ by over 2 eV. The precursor's carbon has no sink in the model's main runs, so any that stays shuts the face, and limits the growth by assumption. A lack of deposition by the precursor alone, or a window's upper end, is therefore no sign that it's stable. In the other limit, if its carbon can also become graphite with no barrier, which may be too easy, the precursor alone first goes on depositing at 175 °C in rev-vdW-DF2. Only bare C atoms and chains become graphite, so any other fragments can jam the face, and delay that by over 100 K.", "rev-vdW-DF2": 323.0, "r²SCAN+rVV10": 323.0, "optB88-vdW": 323.0, "RPBE": 323.0}, {"member": "Ru(chd)(CO)3", "note": "As the precursor lands, a ligand already lets go of much of its hold on the metal, so its binding includes that, and its first barriers aren't those of the whole molecule. Whether a search finds such a form is partly chance, and can make similar precursors' binding differ by over 2 eV. The precursor's carbon has no sink in the model's main runs, so any that stays shuts the face, and limits the growth by assumption. A lack of deposition by the precursor alone, or a window's upper end, is therefore no sign that it's stable. In the other limit, if its carbon can also become graphite with no barrier, which may be too easy, the precursor alone first goes on depositing at 75 °C in rev-vdW-DF2. Only bare C atoms and chains become graphite, so any other fragments can jam the face, and delay that by over 100 K.", "r²SCAN+rVV10": 623.0, "optB88-vdW": 623.0}, {"member": "Ru(cymene)(chd)", "note": "None up to 923 K in RPBE. Perhaps lower in rev-vdW-DF2, r²SCAN+rVV10 and optB88-vdW. The precursor's carbon has no sink in the model's main runs, so any that stays shuts the face, and limits the growth by assumption. A lack of deposition by the precursor alone, or a window's upper end, is therefore no sign that it's stable. In the other limit, if its carbon can also become graphite with no barrier, which may be too easy, the precursor alone first goes on depositing at 300 °C in rev-vdW-DF2. Only bare C atoms and chains become graphite, so any other fragments can jam the face, and delay that by over 100 K.", "rev-vdW-DF2": 323.0, "r²SCAN+rVV10": 323.0, "optB88-vdW": 323.0}, {"member": "Ru(dmbd)(CO)3", "note": "Perhaps lower in rev-vdW-DF2, r²SCAN+rVV10, optB88-vdW and RPBE. As the precursor lands, a ligand already lets go of much of its hold on the metal, so its binding includes that, and its first barriers aren't those of the whole molecule. Whether a search finds such a form is partly chance, and can make similar precursors' binding differ by over 2 eV. The precursor's carbon has no sink in the model's main runs, so any that stays shuts the face, and limits the growth by assumption. A lack of deposition by the precursor alone, or a window's upper end, is therefore no sign that it's stable. In the other limit, if its carbon can also become graphite with no barrier, which may be too easy, the precursor alone first goes on depositing at 275 °C in rev-vdW-DF2. Only bare C atoms and chains become graphite, so any other fragments can jam the face, and delay that by over 100 K.", "rev-vdW-DF2": 323.0, "r²SCAN+rVV10": 323.0, "optB88-vdW": 323.0, "RPBE": 323.0}, {"member": "Ru(dmpd)2", "note": "None up to 923 K in RPBE. Perhaps lower in rev-vdW-DF2, r²SCAN+rVV10 and optB88-vdW. The precursor's carbon has no sink in the model's main runs, so any that stays shuts the face, and limits the growth by assumption. A lack of deposition by the precursor alone, or a window's upper end, is therefore no sign that it's stable. In the other limit, if its carbon can also become graphite with no barrier, which may be too easy, the precursor alone first goes on depositing at 125 °C in rev-vdW-DF2. Only bare C atoms and chains become graphite, so any other fragments can jam the face, and delay that by over 100 K.", "rev-vdW-DF2": 323.0, "r²SCAN+rVV10": 323.0, "optB88-vdW": 323.0}, {"member": "Ru(tmm)(CO)3", "note": "Perhaps lower in rev-vdW-DF2, r²SCAN+rVV10, optB88-vdW and RPBE. The precursor's carbon has no sink in the model's main runs, so any that stays shuts the face, and limits the growth by assumption. A lack of deposition by the precursor alone, or a window's upper end, is therefore no sign that it's stable. In the other limit, if its carbon can also become graphite with no barrier, which may be too easy, the precursor alone first goes on depositing at 275 °C in rev-vdW-DF2. Only bare C atoms and chains become graphite, so any other fragments can jam the face, and delay that by over 100 K.", "rev-vdW-DF2": 323.0, "r²SCAN+rVV10": 323.0, "optB88-vdW": 323.0, "RPBE": 323.0}, {"member": "RuCp2", "note": "None up to 923 K in RPBE. Perhaps lower in rev-vdW-DF2, r²SCAN+rVV10 and optB88-vdW. The precursor's carbon has no sink in the model's main runs, so any that stays shuts the face, and limits the growth by assumption. A lack of deposition by the precursor alone, or a window's upper end, is therefore no sign that it's stable. In the other limit, if its carbon can also become graphite with no barrier, which may be too easy, the precursor alone first goes on depositing at 325 °C in rev-vdW-DF2. Only bare C atoms and chains become graphite, so any other fragments can jam the face, and delay that by over 100 K.", "rev-vdW-DF2": 323.0, "r²SCAN+rVV10": 323.0, "optB88-vdW": 323.0}]}, {"quantity": "the lowest temperature at which the precursor by itself goes on depositing if its carbon can also become graphite with no barrier, in K", "methods_and_checks": ["Our own mean-field simulations of thermal ALD on one face of the film, every 25 °C from 50 to 650 °C, with rate constants from plane-wave DFT: rev-vdW-DF2's structures and vibrations, and each functional's single points. Doses are 10 Pa of the precursor for 2 s and 100 Pa of each co-reactant for 10 s. optB88-vdW is close kin to rev-vdW-DF2, and RPBE has no dispersion, which can give a molecule a false barrier to landing. The model has only the film's own surface and buries free carbon only where a quantity says so, so it can miss the decomposition that ends a real window. It assumes that by-products never return, so that an uphill cycle can run, that a dose of Si or B limits itself, and that just one layer of a compound film can react in a cycle, and mixes freely. It also assumes that H and a co-reactant's own species don't crowd the precursor's, though in DFT's layers they do. Many windows rest on that, so a note gives rev-vdW-DF2's value with shared crowding where it differs. Each cycle has its own list of steps, whose choice can change a carbon-bearing precursor's growth hundreds of times, and decide whether there is any. A full layer can jam, since a step's products need their whole size in it, which can give a false lack of growth. Growth can be very sensitive to those sizes: making one residue 7% smaller cut one cycle's a hundredfold, and giving fragments that differ only in H their own sizes, in place of one, moved some onsets by over 200 K, in several functionals alike. Growth counts as the film's where it's near its composition, the precursor doesn't go on depositing with its residues, and no one foreign solid stays favoured, with over one atom a nm² of its foreign elements on the face, through all the doses (in unlimited growth, the precursor's) of the last cycle, or of most of the last ones where they swing. One usually is after some dose, so a real film may be impure. Growth doesn't count as self-limited where a longer dose of the precursor, or of a co-reactant with Al or Zn, was found to raise the deposit steeply, to several layers. All four functionals put every checked deposition from a halide, a carbonyl or RuO4 too far uphill, by about half of its enthalpy's mean size, so a lack of growth, or etching, may be false even where they agree. This model missed our pass mark against published processes (70% of each outcome right, and temperatures within 50 K, better than guessing their median and 75% in order). So did an earlier version, whose cases guided its changes. It ran at its own doses, on flat faces, and is fitted to no case, but wasn't built blind to any. Growth counted, self-limited or not, at any temperature that the paper tried, unless one foreign solid stayed favoured. The figures are rev-vdW-DF2's. Its new cases are too few for a pass. Of 6 processes that grew the metal, it grew it in 3, but all of those are just old cases with one more dose. In 6 that grew an oxide or a nitride, it grew no metal, but nothing else either. For 7 precursors, its temperatures of decomposition were a mean 219 K from the published ones (42% of the absolute temperature; +162 K with its sign), or 120 K (23%; +40 K) if their carbon can become graphite, against 85 K for guessing their median. Many of the published ones are only upper bounds, and one is disputed. On the old cases, which are no test of the changes, it grew the metal in 19 of the 24 that did (RPBE in 4, and rev-vdW-DF2 in 2 if every adsorbate crowds every other), and wrongly in 3 of the 11 that didn't. It was off by 78 K (16%; +58 K) in 18 lowest reported temperatures of growth, against 47 K for guessing, and by 267 K (50%; +255 K) in 8 of decomposition, or 126 K (24%; +37 K) with graphite, against 86 K. Temperatures outside 50 to 650 °C count as those ends, and without graphite 9 of the 15 precursors didn't decompose below 650 °C. Most of the processes that grew the metal burn the ligands of Ru, Rh or Ir, and none confirms the model's growth from a chloride, or of a silicide or an aluminide. The model also missed our pass mark on published processes for Co, Cu, Ni, Pt, W and four nitrides, with no silicide or aluminide among them. They were listed beforehand, but the model was then changed after runs on closely related cycles, and a few weren't calculated. In rev-vdW-DF2 it grew the metal in 13 of 15 that did (7 if every adsorbate crowds every other, and 4 in RPBE), though two of those were only a Cu precursor's own decomposition. The count stayed at 13 until more of nitrogen's steps were added, which made it 14, but that came after these results had been seen, so the gain is no test. It grew the metal in just 2 of 12 more that had been set aside as poorer tests. It grew a conducting nitride in 2 of 10 that did, and only from 450 °C. Of 28 that gave an oxide, another nitride or nothing, it wrongly grew the conductor in 11 (4 with that crowding), and nothing in 14. With O₂ or O₃ as the only co-reactant, all 12 processes of Co, Cu, Ni and W really gave oxides, but it gave the metal in 7. It was off by a mean 122 K (23% of the absolute temperature; +89 K with its sign) in 11 lowest reported temperatures of growth, most of all on the nitrides, against 79 K for guessing their median. In 11 temperatures of decomposition, many only bounds and none on Cu or Ni, it was off by 264 K (51%; +264 K), or 135 K (26%; +84 K) with graphite, against 66 K. Those figures count as 650 °C the 2 that didn't grow below that, and the 7 that didn't decompose (1 with graphite)."], "members": [{"member": "Ru(C2H5)Cp(CO)2", "note": "No temperature can be given in RPBE. The precursor's carbon has no sink in the model's main runs, so any that stays shuts the face, and limits the growth by assumption. A lack of deposition by the precursor alone, or a window's upper end, is therefore no sign that it's stable. In the other limit, if its carbon can also become graphite with no barrier, which may be too easy, the precursor alone first goes on depositing at 325 °C in rev-vdW-DF2. Only bare C atoms and chains become graphite, so any other fragments can jam the face, and delay that by over 100 K.", "r²SCAN+rVV10": 623.0}, {"member": "Ru(C6H6)(chd)", "note": "No temperature can be given in RPBE. The precursor's carbon has no sink in the model's main runs, so any that stays shuts the face, and limits the growth by assumption. A lack of deposition by the precursor alone, or a window's upper end, is therefore no sign that it's stable. In the other limit, if its carbon can also become graphite with no barrier, which may be too easy, the precursor alone first goes on depositing at 325 °C in rev-vdW-DF2. Only bare C atoms and chains become graphite, so any other fragments can jam the face, and delay that by over 100 K.", "r²SCAN+rVV10": 348.0}, {"member": "Ru(CH2CHCHCH2)(PhEt)", "note": "With shared crowding, 623 K. As the precursor lands, a ligand already lets go of much of its hold on the metal, so its binding includes that, and its first barriers aren't those of the whole molecule. Whether a search finds such a form is partly chance, and can make similar precursors' binding differ by over 2 eV. The precursor's carbon has no sink in the model's main runs, so any that stays shuts the face, and limits the growth by assumption. A lack of deposition by the precursor alone, or a window's upper end, is therefore no sign that it's stable. In the other limit, if its carbon can also become graphite with no barrier, which may be too easy, the precursor alone first goes on depositing at 400 °C in rev-vdW-DF2. Only bare C atoms and chains become graphite, so any other fragments can jam the face, and delay that by over 100 K.", "rev-vdW-DF2": 673.0, "r²SCAN+rVV10": 723.0, "RPBE": 498.0}, {"member": "Ru(EtCp)(dmpd)", "note": "No temperature can be given in RPBE. The precursor's carbon has no sink in the model's main runs, so any that stays shuts the face, and limits the growth by assumption. A lack of deposition by the precursor alone, or a window's upper end, is therefore no sign that it's stable. In the other limit, if its carbon can also become graphite with no barrier, which may be too easy, the precursor alone first goes on depositing at 300 °C in rev-vdW-DF2. Only bare C atoms and chains become graphite, so any other fragments can jam the face, and delay that by over 100 K.", "r²SCAN+rVV10": 623.0}, {"member": "Ru(EtCp)2", "note": "No temperature can be given in RPBE. The precursor's carbon has no sink in the model's main runs, so any that stays shuts the face, and limits the growth by assumption. A lack of deposition by the precursor alone, or a window's upper end, is therefore no sign that it's stable. In the other limit, if its carbon can also become graphite with no barrier, which may be too easy, the precursor alone first goes on depositing at 325 °C in rev-vdW-DF2. Only bare C atoms and chains become graphite, so any other fragments can jam the face, and delay that by over 100 K.", "r²SCAN+rVV10": 623.0}, {"member": "Ru(Me-amd)2(CO)2", "note": "No temperature can be given in RPBE. With shared crowding, 423 K. As the precursor lands, a ligand already lets go of much of its hold on the metal, so its binding includes that, and its first barriers aren't those of the whole molecule. Whether a search finds such a form is partly chance, and can make similar precursors' binding differ by over 2 eV. The precursor's carbon has no sink in the model's main runs, so any that stays shuts the face, and limits the growth by assumption. A lack of deposition by the precursor alone, or a window's upper end, is therefore no sign that it's stable. In the other limit, if its carbon can also become graphite with no barrier, which may be too easy, the precursor alone first goes on depositing at 125 °C in rev-vdW-DF2. Only bare C atoms and chains become graphite, so any other fragments can jam the face, and delay that by over 100 K.", "rev-vdW-DF2": 398.0, "r²SCAN+rVV10": 448.0, "optB88-vdW": 398.0}, {"member": "Ru(PhEt)(chd)", "note": "No temperature can be given in RPBE. The precursor's carbon has no sink in the model's main runs, so any that stays shuts the face, and limits the growth by assumption. A lack of deposition by the precursor alone, or a window's upper end, is therefore no sign that it's stable. In the other limit, if its carbon can also become graphite with no barrier, which may be too easy, the precursor alone first goes on depositing at 350 °C in rev-vdW-DF2. Only bare C atoms and chains become graphite, so any other fragments can jam the face, and delay that by over 100 K.", "rev-vdW-DF2": 623.0, "r²SCAN+rVV10": 673.0}, {"member": "Ru(acac)2(CO)2", "note": "No temperature can be given in RPBE. With shared crowding, 398 K. As the precursor lands, a ligand already lets go of much of its hold on the metal, so its binding includes that, and its first barriers aren't those of the whole molecule. Whether a search finds such a form is partly chance, and can make similar precursors' binding differ by over 2 eV. The precursor's carbon has no sink in the model's main runs, so any that stays shuts the face, and limits the growth by assumption. A lack of deposition by the precursor alone, or a window's upper end, is therefore no sign that it's stable. Only bare C atoms and chains become graphite, so any other fragments can jam the face, and delay that by over 100 K.", "rev-vdW-DF2": 423.0, "r²SCAN+rVV10": 448.0, "optB88-vdW": 423.0}, {"member": "Ru(acac)3", "note": "No temperature can be given in RPBE. As the precursor lands, a ligand already lets go of much of its hold on the metal, so its binding includes that, and its first barriers aren't those of the whole molecule. Whether a search finds such a form is partly chance, and can make similar precursors' binding differ by over 2 eV. The precursor's carbon has no sink in the model's main runs, so any that stays shuts the face, and limits the growth by assumption. A lack of deposition by the precursor alone, or a window's upper end, is therefore no sign that it's stable. In the other limit, if its carbon can also become graphite with no barrier, which may be too easy, the precursor alone first goes on depositing at 175 °C in rev-vdW-DF2. Only bare C atoms and chains become graphite, so any other fragments can jam the face, and delay that by over 100 K.", "rev-vdW-DF2": 448.0, "r²SCAN+rVV10": 473.0, "optB88-vdW": 448.0}, {"member": "Ru(chd)(CO)3", "note": "Perhaps lower in RPBE. As the precursor lands, a ligand already lets go of much of its hold on the metal, so its binding includes that, and its first barriers aren't those of the whole molecule. Whether a search finds such a form is partly chance, and can make similar precursors' binding differ by over 2 eV. The precursor's carbon has no sink in the model's main runs, so any that stays shuts the face, and limits the growth by assumption. A lack of deposition by the precursor alone, or a window's upper end, is therefore no sign that it's stable. In the other limit, if its carbon can also become graphite with no barrier, which may be too easy, the precursor alone first goes on depositing at 75 °C in rev-vdW-DF2. Only bare C atoms and chains become graphite, so any other fragments can jam the face, and delay that by over 100 K.", "rev-vdW-DF2": 348.0, "r²SCAN+rVV10": 373.0, "optB88-vdW": 348.0, "RPBE": 323.0}, {"member": "Ru(cymene)(chd)", "note": "No temperature can be given in RPBE. The precursor's carbon has no sink in the model's main runs, so any that stays shuts the face, and limits the growth by assumption. A lack of deposition by the precursor alone, or a window's upper end, is therefore no sign that it's stable. In the other limit, if its carbon can also become graphite with no barrier, which may be too easy, the precursor alone first goes on depositing at 300 °C in rev-vdW-DF2. Only bare C atoms and chains become graphite, so any other fragments can jam the face, and delay that by over 100 K.", "r²SCAN+rVV10": 623.0}, {"member": "Ru(dmbd)(CO)3", "note": "As the precursor lands, a ligand already lets go of much of its hold on the metal, so its binding includes that, and its first barriers aren't those of the whole molecule. Whether a search finds such a form is partly chance, and can make similar precursors' binding differ by over 2 eV. The precursor's carbon has no sink in the model's main runs, so any that stays shuts the face, and limits the growth by assumption. A lack of deposition by the precursor alone, or a window's upper end, is therefore no sign that it's stable. In the other limit, if its carbon can also become graphite with no barrier, which may be too easy, the precursor alone first goes on depositing at 275 °C in rev-vdW-DF2. Only bare C atoms and chains become graphite, so any other fragments can jam the face, and delay that by over 100 K.", "RPBE": 473.0}, {"member": "Ru(dmpd)2", "note": "No temperature can be given in RPBE. With shared crowding, 448 K. The precursor's carbon has no sink in the model's main runs, so any that stays shuts the face, and limits the growth by assumption. A lack of deposition by the precursor alone, or a window's upper end, is therefore no sign that it's stable. In the other limit, if its carbon can also become graphite with no barrier, which may be too easy, the precursor alone first goes on depositing at 125 °C in rev-vdW-DF2. Only bare C atoms and chains become graphite, so any other fragments can jam the face, and delay that by over 100 K.", "rev-vdW-DF2": 398.0, "r²SCAN+rVV10": 423.0, "optB88-vdW": 423.0}, {"member": "Ru(tmm)(CO)3", "note": "With shared crowding, 523 K. The precursor's carbon has no sink in the model's main runs, so any that stays shuts the face, and limits the growth by assumption. A lack of deposition by the precursor alone, or a window's upper end, is therefore no sign that it's stable. In the other limit, if its carbon can also become graphite with no barrier, which may be too easy, the precursor alone first goes on depositing at 275 °C in rev-vdW-DF2. Only bare C atoms and chains become graphite, so any other fragments can jam the face, and delay that by over 100 K.", "RPBE": 473.0}, {"member": "RuCp2", "note": "No temperature can be given in RPBE. The precursor's carbon has no sink in the model's main runs, so any that stays shuts the face, and limits the growth by assumption. A lack of deposition by the precursor alone, or a window's upper end, is therefore no sign that it's stable. In the other limit, if its carbon can also become graphite with no barrier, which may be too easy, the precursor alone first goes on depositing at 325 °C in rev-vdW-DF2. Only bare C atoms and chains become graphite, so any other fragments can jam the face, and delay that by over 100 K.", "r²SCAN+rVV10": 623.0}]}, {"quantity": "the width of the film's window of self-limited growth up to 400 °C, in K (25 for each temperature in it)", "methods_and_checks": ["Our own mean-field simulations of thermal ALD on one face of the film, every 25 °C from 50 to 650 °C, with rate constants from plane-wave DFT: rev-vdW-DF2's structures and vibrations, and each functional's single points. Doses are 10 Pa of the precursor for 2 s and 100 Pa of each co-reactant for 10 s. optB88-vdW is close kin to rev-vdW-DF2, and RPBE has no dispersion, which can give a molecule a false barrier to landing. The model has only the film's own surface and buries free carbon only where a quantity says so, so it can miss the decomposition that ends a real window. It assumes that by-products never return, so that an uphill cycle can run, that a dose of Si or B limits itself, and that just one layer of a compound film can react in a cycle, and mixes freely. It also assumes that H and a co-reactant's own species don't crowd the precursor's, though in DFT's layers they do. Many windows rest on that, so a note gives rev-vdW-DF2's value with shared crowding where it differs. Each cycle has its own list of steps, whose choice can change a carbon-bearing precursor's growth hundreds of times, and decide whether there is any. A full layer can jam, since a step's products need their whole size in it, which can give a false lack of growth. Growth can be very sensitive to those sizes: making one residue 7% smaller cut one cycle's a hundredfold, and giving fragments that differ only in H their own sizes, in place of one, moved some onsets by over 200 K, in several functionals alike. Growth counts as the film's where it's near its composition, the precursor doesn't go on depositing with its residues, and no one foreign solid stays favoured, with over one atom a nm² of its foreign elements on the face, through all the doses (in unlimited growth, the precursor's) of the last cycle, or of most of the last ones where they swing. One usually is after some dose, so a real film may be impure. Growth doesn't count as self-limited where a longer dose of the precursor, or of a co-reactant with Al or Zn, was found to raise the deposit steeply, to several layers. All four functionals put every checked deposition from a halide, a carbonyl or RuO4 too far uphill, by about half of its enthalpy's mean size, so a lack of growth, or etching, may be false even where they agree. This model missed our pass mark against published processes (70% of each outcome right, and temperatures within 50 K, better than guessing their median and 75% in order). So did an earlier version, whose cases guided its changes. It ran at its own doses, on flat faces, and is fitted to no case, but wasn't built blind to any. Growth counted, self-limited or not, at any temperature that the paper tried, unless one foreign solid stayed favoured. The figures are rev-vdW-DF2's. Its new cases are too few for a pass. Of 6 processes that grew the metal, it grew it in 3, but all of those are just old cases with one more dose. In 6 that grew an oxide or a nitride, it grew no metal, but nothing else either. For 7 precursors, its temperatures of decomposition were a mean 219 K from the published ones (42% of the absolute temperature; +162 K with its sign), or 120 K (23%; +40 K) if their carbon can become graphite, against 85 K for guessing their median. Many of the published ones are only upper bounds, and one is disputed. On the old cases, which are no test of the changes, it grew the metal in 19 of the 24 that did (RPBE in 4, and rev-vdW-DF2 in 2 if every adsorbate crowds every other), and wrongly in 3 of the 11 that didn't. It was off by 78 K (16%; +58 K) in 18 lowest reported temperatures of growth, against 47 K for guessing, and by 267 K (50%; +255 K) in 8 of decomposition, or 126 K (24%; +37 K) with graphite, against 86 K. Temperatures outside 50 to 650 °C count as those ends, and without graphite 9 of the 15 precursors didn't decompose below 650 °C. Most of the processes that grew the metal burn the ligands of Ru, Rh or Ir, and none confirms the model's growth from a chloride, or of a silicide or an aluminide. The model also missed our pass mark on published processes for Co, Cu, Ni, Pt, W and four nitrides, with no silicide or aluminide among them. They were listed beforehand, but the model was then changed after runs on closely related cycles, and a few weren't calculated. In rev-vdW-DF2 it grew the metal in 13 of 15 that did (7 if every adsorbate crowds every other, and 4 in RPBE), though two of those were only a Cu precursor's own decomposition. The count stayed at 13 until more of nitrogen's steps were added, which made it 14, but that came after these results had been seen, so the gain is no test. It grew the metal in just 2 of 12 more that had been set aside as poorer tests. It grew a conducting nitride in 2 of 10 that did, and only from 450 °C. Of 28 that gave an oxide, another nitride or nothing, it wrongly grew the conductor in 11 (4 with that crowding), and nothing in 14. With O₂ or O₃ as the only co-reactant, all 12 processes of Co, Cu, Ni and W really gave oxides, but it gave the metal in 7. It was off by a mean 122 K (23% of the absolute temperature; +89 K with its sign) in 11 lowest reported temperatures of growth, most of all on the nitrides, against 79 K for guessing their median. In 11 temperatures of decomposition, many only bounds and none on Cu or Ni, it was off by 264 K (51%; +264 K), or 135 K (26%; +84 K) with graphite, against 66 K. Those figures count as 650 °C the 2 that didn't grow below that, and the 7 that didn't decompose (1 with graphite)."], "members": [{"member": "Ru(C2H5)Cp(CO)2", "note": "With shared crowding, 0 K. The precursor's own deposition leaves 0 K of rev-vdW-DF2's window if its carbon can also become graphite with no barrier. At 375 °C rev-vdW-DF2 favours solid C after Ru(C2H5)Cp(CO)2, by 0.71 eV an atom. The model keeps such atoms on top, for another dose to remove, so a real film may be less pure, or that solid. The precursor's carbon has no sink in the model's main runs, so any that stays shuts the face, and limits the growth by assumption. A lack of deposition by the precursor alone, or a window's upper end, is therefore no sign that it's stable. In the other limit, if its carbon can also become graphite with no barrier, which may be too easy, the precursor alone first goes on depositing at 325 °C in rev-vdW-DF2. Only bare C atoms and chains become graphite, so any other fragments can jam the face, and delay that by over 100 K.", "rev-vdW-DF2": 75.0, "r²SCAN+rVV10": 0.0, "optB88-vdW": 50.0, "RPBE": 125.0}, {"member": "Ru(C6H6)(chd)", "note": "With shared crowding, 25 K. The precursor's own deposition leaves 0 K of rev-vdW-DF2's window if its carbon can also become graphite with no barrier. At 375 °C rev-vdW-DF2 favours solid C after Ru(C6H6)(chd), by 0.52 eV an atom. The model keeps such atoms on top, for another dose to remove, so a real film may be less pure, or that solid. The precursor's carbon has no sink in the model's main runs, so any that stays shuts the face, and limits the growth by assumption. A lack of deposition by the precursor alone, or a window's upper end, is therefore no sign that it's stable. In the other limit, if its carbon can also become graphite with no barrier, which may be too easy, the precursor alone first goes on depositing at 325 °C in rev-vdW-DF2. Only bare C atoms and chains become graphite, so any other fragments can jam the face, and delay that by over 100 K. ", "rev-vdW-DF2": 100.0, "optB88-vdW": 75.0, "RPBE": 0.0}, {"member": "Ru(CH2CHCHCH2)(PhEt)", "note": "With shared crowding, 0 K. The precursor's own deposition leaves 75 K of rev-vdW-DF2's window if its carbon can also become graphite with no barrier. At 375 °C rev-vdW-DF2 favours solid C after Ru(CH2CHCHCH2)(PhEt), by 0.70 eV an atom. The model keeps such atoms on top, for another dose to remove, so a real film may be less pure, or that solid. As the precursor lands, a ligand already lets go of much of its hold on the metal, so its binding includes that, and its first barriers aren't those of the whole molecule. Whether a search finds such a form is partly chance, and can make similar precursors' binding differ by over 2 eV. The precursor's carbon has no sink in the model's main runs, so any that stays shuts the face, and limits the growth by assumption. A lack of deposition by the precursor alone, or a window's upper end, is therefore no sign that it's stable. In the other limit, if its carbon can also become graphite with no barrier, which may be too easy, the precursor alone first goes on depositing at 400 °C in rev-vdW-DF2. Only bare C atoms and chains become graphite, so any other fragments can jam the face, and delay that by over 100 K. ", "rev-vdW-DF2": 100.0, "r²SCAN+rVV10": 0.0, "RPBE": 125.0}, {"member": "Ru(EtCp)(dmpd)", "note": "With shared crowding, 0 K. The precursor's own deposition leaves 0 K of rev-vdW-DF2's window if its carbon can also become graphite with no barrier. At 375 °C rev-vdW-DF2 favours solid C after Ru(EtCp)(dmpd), by 0.45 eV an atom. The model keeps such atoms on top, for another dose to remove, so a real film may be less pure, or that solid. The precursor's carbon has no sink in the model's main runs, so any that stays shuts the face, and limits the growth by assumption. A lack of deposition by the precursor alone, or a window's upper end, is therefore no sign that it's stable. In the other limit, if its carbon can also become graphite with no barrier, which may be too easy, the precursor alone first goes on depositing at 300 °C in rev-vdW-DF2. Only bare C atoms and chains become graphite, so any other fragments can jam the face, and delay that by over 100 K.", "rev-vdW-DF2": 100.0, "optB88-vdW": 100.0, "RPBE": 0.0}, {"member": "Ru(EtCp)2", "note": "With shared crowding, 0 K. The precursor's own deposition leaves 0 K of rev-vdW-DF2's window if its carbon can also become graphite with no barrier. At 375 °C rev-vdW-DF2 favours solid C after Ru(EtCp)2, by 0.48 eV an atom. The model keeps such atoms on top, for another dose to remove, so a real film may be less pure, or that solid. The precursor's carbon has no sink in the model's main runs, so any that stays shuts the face, and limits the growth by assumption. A lack of deposition by the precursor alone, or a window's upper end, is therefore no sign that it's stable. In the other limit, if its carbon can also become graphite with no barrier, which may be too easy, the precursor alone first goes on depositing at 325 °C in rev-vdW-DF2. Only bare C atoms and chains become graphite, so any other fragments can jam the face, and delay that by over 100 K. At 300 to 325 °C in rev-vdW-DF2; 300 to 325 °C in optB88-vdW the cycles don't settle, but swing, and their mean is given. Such swings need the model's uniform layer, and may not be real.", "rev-vdW-DF2": 100.0, "r²SCAN+rVV10": 0.0, "optB88-vdW": 75.0, "RPBE": 0.0}, {"member": "Ru(Me-amd)2(CO)2", "note": "With shared crowding, 0 K. The precursor's own deposition leaves 0 K of rev-vdW-DF2's window if its carbon can also become graphite with no barrier. At 375 °C rev-vdW-DF2 favours solid C after Ru(Me-amd)2(CO)2, by 0.79 eV an atom. The model keeps such atoms on top, for another dose to remove, so a real film may be less pure, or that solid. As the precursor lands, a ligand already lets go of much of its hold on the metal, so its binding includes that, and its first barriers aren't those of the whole molecule. Whether a search finds such a form is partly chance, and can make similar precursors' binding differ by over 2 eV. The precursor's carbon has no sink in the model's main runs, so any that stays shuts the face, and limits the growth by assumption. A lack of deposition by the precursor alone, or a window's upper end, is therefore no sign that it's stable. In the other limit, if its carbon can also become graphite with no barrier, which may be too easy, the precursor alone first goes on depositing at 125 °C in rev-vdW-DF2. Only bare C atoms and chains become graphite, so any other fragments can jam the face, and delay that by over 100 K.", "rev-vdW-DF2": 100.0, "r²SCAN+rVV10": 50.0, "optB88-vdW": 125.0, "RPBE": 0.0}, {"member": "Ru(PhEt)(chd)", "note": "With shared crowding, 0 K. The precursor's own deposition leaves 0 K of rev-vdW-DF2's window if its carbon can also become graphite with no barrier. At 400 °C rev-vdW-DF2 favours solid C after Ru(PhEt)(chd), by 0.63 eV an atom. The model keeps such atoms on top, for another dose to remove, so a real film may be less pure, or that solid. The precursor's carbon has no sink in the model's main runs, so any that stays shuts the face, and limits the growth by assumption. A lack of deposition by the precursor alone, or a window's upper end, is therefore no sign that it's stable. In the other limit, if its carbon can also become graphite with no barrier, which may be too easy, the precursor alone first goes on depositing at 350 °C in rev-vdW-DF2. Only bare C atoms and chains become graphite, so any other fragments can jam the face, and delay that by over 100 K. Growth counts as self-limited at 400 to 475 °C in optB88-vdW, but may not be saturated, since at up to 100 K less the deposit rises steeply with a longer dose. ", "rev-vdW-DF2": 50.0, "r²SCAN+rVV10": 0.0, "RPBE": 0.0}, {"member": "Ru(acac)2(CO)2", "note": "With shared crowding, 0 K. The precursor's own deposition leaves 0 K of rev-vdW-DF2's window if its carbon can also become graphite with no barrier. At 375 °C rev-vdW-DF2 favours solid C after Ru(acac)2(CO)2, by 0.64 eV an atom. The model keeps such atoms on top, for another dose to remove, so a real film may be less pure, or that solid. As the precursor lands, a ligand already lets go of much of its hold on the metal, so its binding includes that, and its first barriers aren't those of the whole molecule. Whether a search finds such a form is partly chance, and can make similar precursors' binding differ by over 2 eV. The precursor's carbon has no sink in the model's main runs, so any that stays shuts the face, and limits the growth by assumption. A lack of deposition by the precursor alone, or a window's upper end, is therefore no sign that it's stable. Only bare C atoms and chains become graphite, so any other fragments can jam the face, and delay that by over 100 K.", "rev-vdW-DF2": 100.0, "r²SCAN+rVV10": 50.0, "optB88-vdW": 100.0, "RPBE": 0.0}, {"member": "Ru(acac)3", "note": "With shared crowding, 0 K. The precursor's own deposition leaves 0 K of rev-vdW-DF2's window if its carbon can also become graphite with no barrier. At 375 °C rev-vdW-DF2 favours solid C after Ru(acac)3, by 0.58 eV an atom. The model keeps such atoms on top, for another dose to remove, so a real film may be less pure, or that solid. As the precursor lands, a ligand already lets go of much of its hold on the metal, so its binding includes that, and its first barriers aren't those of the whole molecule. Whether a search finds such a form is partly chance, and can make similar precursors' binding differ by over 2 eV. The precursor's carbon has no sink in the model's main runs, so any that stays shuts the face, and limits the growth by assumption. A lack of deposition by the precursor alone, or a window's upper end, is therefore no sign that it's stable. In the other limit, if its carbon can also become graphite with no barrier, which may be too easy, the precursor alone first goes on depositing at 175 °C in rev-vdW-DF2. Only bare C atoms and chains become graphite, so any other fragments can jam the face, and delay that by over 100 K.", "rev-vdW-DF2": 100.0, "r²SCAN+rVV10": 50.0, "optB88-vdW": 100.0, "RPBE": 0.0}, {"member": "Ru(chd)(CO)3", "note": "As the precursor lands, a ligand already lets go of much of its hold on the metal, so its binding includes that, and its first barriers aren't those of the whole molecule. Whether a search finds such a form is partly chance, and can make similar precursors' binding differ by over 2 eV. The precursor's carbon has no sink in the model's main runs, so any that stays shuts the face, and limits the growth by assumption. A lack of deposition by the precursor alone, or a window's upper end, is therefore no sign that it's stable. In the other limit, if its carbon can also become graphite with no barrier, which may be too easy, the precursor alone first goes on depositing at 75 °C in rev-vdW-DF2. Only bare C atoms and chains become graphite, so any other fragments can jam the face, and delay that by over 100 K. At 350 to 375 °C in RPBE the cycles don't settle, but swing, and their mean is given. Such swings need the model's uniform layer, and may not be real.", "rev-vdW-DF2": 0.0, "r²SCAN+rVV10": 0.0, "optB88-vdW": 0.0, "RPBE": 0.0}, {"member": "Ru(cymene)(chd)", "note": "With shared crowding, 0 K. The precursor's own deposition leaves 0 K of rev-vdW-DF2's window if its carbon can also become graphite with no barrier. At 375 °C rev-vdW-DF2 favours solid C after Ru(cymene)(chd), by 0.47 eV an atom. The model keeps such atoms on top, for another dose to remove, so a real film may be less pure, or that solid. The precursor's carbon has no sink in the model's main runs, so any that stays shuts the face, and limits the growth by assumption. A lack of deposition by the precursor alone, or a window's upper end, is therefore no sign that it's stable. In the other limit, if its carbon can also become graphite with no barrier, which may be too easy, the precursor alone first goes on depositing at 300 °C in rev-vdW-DF2. Only bare C atoms and chains become graphite, so any other fragments can jam the face, and delay that by over 100 K.", "rev-vdW-DF2": 100.0, "optB88-vdW": 100.0, "RPBE": 0.0}, {"member": "Ru(dmbd)(CO)3", "note": "With shared crowding, 50 K. The precursor's own deposition leaves 0 K of rev-vdW-DF2's window if its carbon can also become graphite with no barrier. At 375 °C rev-vdW-DF2 favours solid C after Ru(dmbd)(CO)3, by 0.77 eV an atom. The model keeps such atoms on top, for another dose to remove, so a real film may be less pure, or that solid. As the precursor lands, a ligand already lets go of much of its hold on the metal, so its binding includes that, and its first barriers aren't those of the whole molecule. Whether a search finds such a form is partly chance, and can make similar precursors' binding differ by over 2 eV. The precursor's carbon has no sink in the model's main runs, so any that stays shuts the face, and limits the growth by assumption. A lack of deposition by the precursor alone, or a window's upper end, is therefore no sign that it's stable. In the other limit, if its carbon can also become graphite with no barrier, which may be too easy, the precursor alone first goes on depositing at 275 °C in rev-vdW-DF2. Only bare C atoms and chains become graphite, so any other fragments can jam the face, and delay that by over 100 K.", "rev-vdW-DF2": 100.0, "r²SCAN+rVV10": 50.0, "optB88-vdW": 100.0, "RPBE": 75.0}, {"member": "Ru(dmpd)2", "note": "With shared crowding, 0 K. The precursor's own deposition leaves 0 K of rev-vdW-DF2's window if its carbon can also become graphite with no barrier. At 375 °C rev-vdW-DF2 favours solid C after Ru(dmpd)2, by 0.66 eV an atom. The model keeps such atoms on top, for another dose to remove, so a real film may be less pure, or that solid. The precursor's carbon has no sink in the model's main runs, so any that stays shuts the face, and limits the growth by assumption. A lack of deposition by the precursor alone, or a window's upper end, is therefore no sign that it's stable. In the other limit, if its carbon can also become graphite with no barrier, which may be too easy, the precursor alone first goes on depositing at 125 °C in rev-vdW-DF2. Only bare C atoms and chains become graphite, so any other fragments can jam the face, and delay that by over 100 K.", "rev-vdW-DF2": 100.0, "r²SCAN+rVV10": 50.0, "optB88-vdW": 125.0, "RPBE": 0.0}, {"member": "Ru(tmm)(CO)3", "note": "With shared crowding, 50 K. The precursor's own deposition leaves 0 K of rev-vdW-DF2's window if its carbon can also become graphite with no barrier. At 375 °C rev-vdW-DF2 favours solid C after Ru(tmm)(CO)3, by 0.79 eV an atom. The model keeps such atoms on top, for another dose to remove, so a real film may be less pure, or that solid. The precursor's carbon has no sink in the model's main runs, so any that stays shuts the face, and limits the growth by assumption. A lack of deposition by the precursor alone, or a window's upper end, is therefore no sign that it's stable. In the other limit, if its carbon can also become graphite with no barrier, which may be too easy, the precursor alone first goes on depositing at 275 °C in rev-vdW-DF2. Only bare C atoms and chains become graphite, so any other fragments can jam the face, and delay that by over 100 K.", "rev-vdW-DF2": 100.0, "r²SCAN+rVV10": 50.0, "optB88-vdW": 100.0}, {"member": "RuCp2", "note": "With shared crowding, 0 K. The precursor's own deposition leaves 0 K of rev-vdW-DF2's window if its carbon can also become graphite with no barrier. At 375 °C rev-vdW-DF2 favours solid C after RuCp2, by 0.74 eV an atom. The model keeps such atoms on top, for another dose to remove, so a real film may be less pure, or that solid. The precursor's carbon has no sink in the model's main runs, so any that stays shuts the face, and limits the growth by assumption. A lack of deposition by the precursor alone, or a window's upper end, is therefore no sign that it's stable. In the other limit, if its carbon can also become graphite with no barrier, which may be too easy, the precursor alone first goes on depositing at 325 °C in rev-vdW-DF2. Only bare C atoms and chains become graphite, so any other fragments can jam the face, and delay that by over 100 K.", "rev-vdW-DF2": 75.0, "r²SCAN+rVV10": 0.0, "optB88-vdW": 50.0, "RPBE": 0.0}, {"member": "RuO4", "note": "With shared crowding, 75 K. At 325 °C rev-vdW-DF2 favours solid RuO2 after RuO4, by 0.39 eV an atom. The model keeps such atoms on top, for another dose to remove, so a real film may be less pure, or that solid. RuO3 leaves as fast as its vapour pressure in the model allows at 425 to 650 °C in rev-vdW-DF2; 625 to 650 °C in r²SCAN+rVV10; 450 to 650 °C in optB88-vdW. That rate is an upper bound, and the pressure can be several powers of ten off, so any etching, onset or end of growth there is unsure. Up to 400 °C the film is etched as RuO3 in only some functionals (300 to 400 °C in RPBE), so that may be their error. At 300 °C that gas's vapour pressure is about 1e-9 Pa in rev-vdW-DF2, 1e-15 Pa in r²SCAN+rVV10, 1e-10 Pa in optB88-vdW and 1e3 Pa in RPBE. In rev-vdW-DF2 at 50 to 225 °C the cycles leave over 1.5 units of adsorbed oxide on each nm². It's crowded by its footprint, a rough rule on which the growth can depend strongly.", "r²SCAN+rVV10": 0.0, "optB88-vdW": 175.0, "RPBE": 0.0}]}]}